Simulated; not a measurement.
{"reaction": "MoO2I2 + N2H4 → MoO2(NH2NH)I + HI", "what": "Protolysis in the gas: the NH2NH of N2H4 takes the place of I on Mo, and that leaves with its H.", "about": "One reaction of two uncharged molecules in the gas. The first is a precursor for atomic layer or chemical vapour deposition, a fragment of one or the product of its earlier exchanges, and the other a co-reactant, etchant, by-product or radical that it may meet. Such reactions run where doses overlap, and are only analogues of those on a surface. The reaction was listed by rule, so the same pair may react faster in another way, and its molecules may never have been made. Each is taken as a monomer, though some, such as BH3 and many of Al's, dimerise. Formulas show which atoms are joined, and no multiple bonds.", "method": {"program": "PySCF 2.15.1, in Gaussian basis sets with density fitting. Elements beyond Kr have scalar-relativistic core potentials, and lighter ones no relativity.", "search": "The learned potential OrbMol-v2 searched each molecule's shapes, conformers and spins. It sought the path from random guesses with the bonds half made, and by drawing the free molecules together, and followed each saddle down on both sides. Isomers of one complex are taken to interconvert freely.", "structures": "The lowest few forms of each molecule and the lowest path's saddles were relaxed in ωB97X-D3(BJ), in def2-TZVP with def2-SVP on C and H. So were that path's intermediates, and the reactants' complex and the deepest one where the potential binds them by over 34 kJ/mol, in one whole spin. That functional also gave the harmonic vibrations (by finite differences), the dipoles, the Mayer bond orders and the Hirshfeld charges, whose free atoms are spherical, spin-restricted Hartree–Fock ones.", "energies": "Single points on those structures in def2-TZVPD, with no counterpoise correction. ωB97M-V is the main method, and each molecule has the spin that is lowest in it. Open shells are unrestricted, and so is a singlet saddle, pair's complex or molecule with a partly filled d shell, where ωB97X-D3(BJ) finds that lower. Those states were tested for stability only in that functional, from which the others start. The d⁰ molecules of Cr, Ru and Os were tested too, unless a doubt says otherwise, but are taken as open shells only where all four functionals prefer that by 8 kJ/mol or more, since exact exchange favours it. Other singlet molecules are restricted and untested. r²SCAN has no exact exchange, and usually puts barriers too low. Spin–orbit coupling is left out, but for the levels of free O, OH and halogen atoms, which are from separate first-order PBE0 runs in our DFT code.", "CCSD(T)": "On restricted Hartree–Fock orbitals with a frozen core, in def2-TZVPP, plus MP2's change on going to def2-QZVPP. It isn't extrapolated to a complete basis. Transition metals' outer s and p shells, and the d shells of Ga to Br and In to I, are correlated in these valence bases with no counterpoise correction, which overbinds their saddles and complexes (by up to 26 kJ/mol, or 39%, in a few tests in MP2).", "thermal_terms": "Ideal gases at 1 bar, of rigid rotors with unscaled harmonic vibrations, each in one conformer. The entropy of modes under about 100 cm⁻¹ is damped by Grimme's formula. All the methods share these terms.", "rates": "Transition-state theory from the free reactants over each saddle, with Eckart's tunnelling. That is in series with their meeting, as hard spheres 5 Å across, and with the products' parting, by detailed balance with such a meeting (or for a single product, with its falling apart at kT/h). They're forward rates, in the limit of high pressure, with any complex in a steady state. An error of 10 kJ/mol changes one eightfold at 300 °C. The shared entropies' error can be tenfold too, and isn't in the spread."}, "known_errors": ["Against measurements on small molecules, ωB97M-V missed three of our five marks. Its reaction enthalpies are off by 7 kJ/mol on average (8%) in 27 cases with no transition metal, which passed, and by 20 (24%) in 14 with one, which missed. Its 16 rates of abstraction are off threefold on average, which passed. Its 12 other rates are off twentyfold, and their changes between like cases by 106%, which missed. The worst are its only two of transition metals: Ti(NMe2)4 with NH3 is ten million times too slow, for no known reason, and Fe(CO)4 with H2, which changes spin, 20,000 times too fast. Its 20 activation energies are off by 7 kJ/mol (42%), which missed. In that order CCSD(T), which lacks that Ti case, is off by 6%, 16%, elevenfold, eightfold and 21%. Four more cases have no calculated rate. Nearly all the rates are of silanes and germanes, and none is of Mo, W, Ru, Rh or Ir, nor of an exchange between centres, a silylation, an addition to an oxo or a transfer of O.", "In 47 random cases with a rate, most of them small, a separate search from other random starts gave one over ten times higher in 1 (2%), by 300,000 times, and over ten times lower in 2.", "DFT refines only the potential's lowest saddle for a stage, unless that fails. "], "molecules": {"MoO2I2": {"spin": "singlet", "reacting_bonds": ["Mo–I 2.57 Å, order 1.12"], "charges_e": ["Mo +0.75"], "dipole_D": 1.74, "symmetry_number": 2}, "N2H4": {"spin": "singlet", "reacting_bonds": ["H–N 1.02 Å, order 0.99"], "dipole_D": 2.04, "symmetry_number": 2}, "MoO2(NH2NH)I": {"spin": "singlet", "reacting_bonds": ["Mo–N 1.96 Å, order 0.89; summed over that group's 2 donor atoms, 1.26"], "charges_e": ["Mo +0.81"], "dipole_D": 6.19, "symmetry_number": 1}, "HI": {"spin": "singlet", "reacting_bonds": ["H–I 1.61 Å, order 0.99"], "dipole_D": 0.51, "symmetry_number": 1}}, "reaction_enthalpy_at_298_K_kJ_mol": {"ωB97M-V": 7.7, "PW6B95-D3(BJ)": 19.1, "PBE0-D3(BJ)": 17.8, "r²SCAN-D4": 14.5, "CCSD(T)": 20.3, "range": "12.6 kJ/mol, 79% of their mean size", "signs": "agree"}, "of_which_zero_point_kJ_mol": -13.4, "reaction_entropy_at_298_K_J_mol_K": -12.6, "ωB97M-V_reaction_free_energy_at_1_bar_kJ_mol": {"100 °C": 12.4, "200 °C": 13.5, "300 °C": 14.4, "400 °C": 15.1}, "paths": [{"whole_spin": "singlet", "tries": 216, "path": "The lowest found. A lower one may exist.", "stages": [{"saddle_between": "the reactants' complex and an intermediate that of the reacting bonds has only the old H–N and the new Mo–N, by descents in DFT", "imaginary_mode_cm-1": "21i", "enthalpy_over_the_free_reactants_at_298_K_kJ_mol": {"ωB97M-V": -7.0, "PW6B95-D3(BJ)": 2.3, "PBE0-D3(BJ)": -12.9, "r²SCAN-D4": -12.9, "CCSD(T)": 0.0, "range": "15.2 kJ/mol, of values near zero", "signs": "differ"}, "of_which_zero_point_kJ_mol": 2.9, "entropy_at_298_K_J_mol_K": -184.1, "parting": ["Mo–I 4.12 Å, order 0.06", "H–N 1.07 Å, order 0.78"], "forming": ["Mo–N 2.11 Å, order 0.57; summed over that group's 2 donor atoms, 1.09", "H–I 2.29 Å, order 0.29"], "other_bonds_between_the_two": ["I–H 2.31 Å, order 0.28"], "charge_on_the_first_reactants_atoms_e": -0.38, "structure_Å": "Mo 0.00 0.00 0.00; I -1.12 3.96 0.26; I -1.98 -0.93 -1.41; O 1.21 -1.14 -0.10; O -0.56 0.11 1.56; N 1.12 1.77 -0.26; H 0.74 2.63 0.25; H 2.11 1.79 -0.47; N 0.27 1.63 -1.40; H -0.43 2.43 -1.33; H 0.76 1.55 -2.28"}, {"saddle_between": "an intermediate that of the reacting bonds has only the old H–N and the new Mo–N and the products' complex, by descents in DFT", "imaginary_mode_cm-1": "526i", "enthalpy_over_the_free_reactants_at_298_K_kJ_mol": {"ωB97M-V": -2.7, "PW6B95-D3(BJ)": 5.4, "PBE0-D3(BJ)": -11.6, "r²SCAN-D4": -14.3, "CCSD(T)": 3.5, "range": "19.7 kJ/mol, of values near zero", "signs": "differ"}, "of_which_zero_point_kJ_mol": -10.6, "entropy_at_298_K_J_mol_K": -168.2, "parting": ["Mo–I 4.44 Å, order 0.00", "H–N 1.44 Å, order 0.23"], "forming": ["Mo–N 2.05 Å, order 0.70; summed over that group's 2 donor atoms, 1.21", "H–I 1.78 Å, order 0.74"], "charge_on_the_first_reactants_atoms_e": -0.26, "structure_Å": "Mo 0.00 0.00 0.00; I -0.46 2.08 -3.89; I -2.05 0.58 1.54; O -0.55 -1.20 -1.01; O 1.17 -0.57 1.05; N 0.08 2.09 -0.56; H -0.57 2.50 -1.24; H 0.45 2.77 0.09; N 1.02 1.27 -1.23; H 0.56 1.45 -2.59; H 1.99 1.54 -1.05"}], "lowest_complexes_found": [{"what": "the reactants' complex", "enthalpy_over_the_free_reactants_at_298_K_kJ_mol": {"ωB97M-V": -73.1, "PW6B95-D3(BJ)": -66.6, "PBE0-D3(BJ)": -71.5, "r²SCAN-D4": -69.4, "range": "6.5 kJ/mol, 9% of their mean size", "signs": "agree"}, "entropy_at_298_K_J_mol_K": -161.4, "parting": ["Mo–I 2.69 Å, order 0.98", "H–N 1.02 Å, order 0.95"], "forming": ["Mo–N 2.28 Å, order 0.45; summed over that group's 2 donor atoms, 0.48", "H–I 2.87 Å, order 0.00"], "charge_on_the_first_reactants_atoms_e": -0.24}, {"what": "an intermediate that of the reacting bonds has only the old H–N and the new Mo–N", "enthalpy_over_the_free_reactants_at_298_K_kJ_mol": {"ωB97M-V": -5.8, "PW6B95-D3(BJ)": 3.7, "PBE0-D3(BJ)": -13.0, "r²SCAN-D4": -13.2, "range": "16.9 kJ/mol, 189% of their mean size", "signs": "differ"}, "entropy_at_298_K_J_mol_K": -163.9, "parting": ["Mo–I 4.31 Å, order 0.04", "H–N 1.07 Å, order 0.77"], "forming": ["Mo–N 2.11 Å, order 0.57; summed over that group's 2 donor atoms, 1.11", "H–I 2.28 Å, order 0.30"], "other_bonds_between_the_two": ["I–H 2.29 Å, order 0.30"], "charge_on_the_first_reactants_atoms_e": -0.38}]}], "rates": {"°C": [100, 200, 300, 400], "log10_rate_constant_cm3_per_molecule_and_s": {"ωB97M-V": [-15.3, -15.3, -15.2, -15.2], "PW6B95-D3(BJ)": [-16.5, -16.3, -16.1, -15.9], "PBE0-D3(BJ)": [-14.3, -14.5, -14.6, -14.7], "r²SCAN-D4": [-14.3, -14.5, -14.6, -14.7], "CCSD(T)": [-16.2, -16.0, -15.9, -15.7], "range": [2.2, 1.8, 1.5, 1.2]}, "ωB97M-V_log10_chance_per_collision": [-5.9, -5.9, -6.0, -5.9], "ωB97M-V_limited_at_300_°C_by": "a saddle", "ωB97M-V_tunnelling_factor_at_the_highest_saddle": [1.0, 1.0, 1.0, 1.0]}, "run_times": ["search over shapes, conformers and spins, with the learned potential OrbMol-v2, 4 runs (2 to 9 atoms): 7 to 35 s each on 4 vCPUs (AMD EPYC, Intel Xeon).", "ωB97X-D3(BJ) relaxations and vibrations, and single points in four functionals, in PySCF, 2 runs (5 to 9 atoms): 438 to 684 s each on 8 vCPUs (AMD EPYC).", "ωB97X-D3(BJ) relaxations and vibrations, and single points in four functionals, in PySCF, 2 runs (2 to 6 atoms): 11 to 35 s each on 4 vCPUs (AMD EPYC).", "search for a reaction's path, with the learned potential OrbMol-v2, 2 runs (11 atoms): 253 to 357 s each on 16 vCPUs (AMD EPYC).", "ωB97X-D3(BJ) saddle search and vibrations, and single points in four functionals, in PySCF, 2 runs (11 atoms): 3,022 to 3,098 s each on 8 vCPUs (AMD EPYC).", "ωB97X-D3(BJ) relaxation of a complex, its vibrations, and single points in four functionals, in PySCF, 2 runs (11 atoms): 1,587 to 1,815 s each on 8 vCPUs (AMD EPYC).", "CCSD(T) in a triple-zeta basis, and MP2 in that and a quadruple-zeta one, in PySCF, 2 runs (11 atoms): 2,296 to 3,596 s each on 32 vCPUs (AMD EPYC).", "CCSD(T) in a triple-zeta basis, and MP2 in that and a quadruple-zeta one, in PySCF (5 atoms): 1,362 s on 8 vCPUs (AMD EPYC).", "CCSD(T) in a triple-zeta basis, and MP2 in that and a quadruple-zeta one, in PySCF, 2 runs (2 to 6 atoms): 5 to 22 s each on 4 vCPUs (AMD EPYC).", "CCSD(T) in a triple-zeta basis, and MP2 in that and a quadruple-zeta one, in PySCF (9 atoms): 647 s on 16 vCPUs (AMD EPYC)."]}